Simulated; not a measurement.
{"formula": "CaCu4Si2", "space_group": "Cmmm", "property": "plasma frequency and Fermi velocity", "method": {"name": "r²SCAN", "program": "The DFT code and BoltzTraP2 26.3.1", "known_error": "In our tests on 28 metals, its plasma frequencies missed the measured ones by 13% in the median and were mostly too high, most of all in the magnets Fe and FeSn, at 1.7 and 2.6 times the measured."}, "notes": ["BoltzTraP2 interpolated the bands from 848 irreducible k-points. The sums over the Fermi surface are at 300 K, without spin–orbit coupling. The plasma frequency is Drude's, unscreened. All electrons are taken to have one mean free path λ, which isn't calculated. Correlations that make electrons heavier are left out."], "values": {"plasma_frequency_eV": 6.43, "rms_fermi_velocity_1e5_m_per_s": 8.5, "resistivity_times_mean_free_path_1e-16_ohm_m2": 10.4, "lowest_plasma_frequency_eV": 6.2, "highest_plasma_frequency_eV": 6.73, "resistivity_times_mean_free_path_along_best_axis_1e-16_ohm_m2": 9.94, "resistivity_times_mean_free_path_along_worst_axis_1e-16_ohm_m2": 11.2}, "structure": {"cell": {"a": 4.04, "b": 12.61, "c": 4.061}, "sites": [["Ca", "2a", 0, 0, 0], ["Cu", "4i", 0, 0.3114, 0], ["Cu", "4j", 0, 0.1905, 0.5], ["Si", "4j", 0, 0.4038, 0.5]], "relaxed_in": "r²SCAN", "starting_structure": "a guess, made by putting other elements into a known structure and scaling its cell"}, "ground_state": {"method": "r²SCAN", "program": "dft", "energy_above_hull_meV_per_atom": 32, "magnetic_order": "none"}, "notes_on_the_results": {"notes": ["The plasma frequency is 6.73 eV along b, 6.36 along a and 6.20 along c, with a root mean square of 6.43. On their own k-mesh, these sums have 0.32 states per eV and atom at the Fermi level.", "The resistivity times λ is 9.94 × 10⁻¹⁶ Ω m² along b, 10.2 along a and 11.2 along c, with a harmonic mean of 10.4."]}, "run_times": {"this_property": ["r²SCAN single point with band energies (7 atoms, 400 k-points, bands at 132 k-points): 12 s on 4 vCPUs (AMD EPYC).", "r²SCAN single point with band energies, 4 runs (7 atoms, 400 k-points): from 7 s (bands at 336 k-points) to 12 s (bands at 848 k-points) on 16 vCPUs (AMD EPYC), summing to 38 s.", "BoltzTraP2, band interpolation and Boltzmann transport, 3 runs (7 atoms, 4 bands): from 9 s (132 irreducible k-points) to 11 s (848 irreducible k-points) on 4 vCPUs (AMD EPYC), summing to 29 s.", "Together these used 13 vCPU-minutes."]}}